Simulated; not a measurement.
{"formula": "Pt12Al3Sb", "space_group": "P4/mmm", "property": "orbital make-up of the electronic states", "method": {"name": "r²SCAN, with Löwdin's projections of the states", "program": "our DFT code", "known_error": "In our tests on 61 crystals, our DFT code and VASP agreed within 0.05 eV on a centre and 1 point on a share nine times in ten, but another choice of orbitals often changes a share by 10 to 60% of itself, and typically moves a centre by 0.1 eV, or by 0.3 for an early metal's d and 0.7 for a metal's p."}, "notes": ["Our DFT code projects the states on free atoms' orbitals, made orthogonal by Löwdin's method, and our own script averages over energy, so counts and shares are approximate.", "A shell's centre is the mean energy of the middle 80% of its filled states, over all its element's atoms, and its marks are the means around their 10% and 90% points. Its count includes its share of the bonds, so a formally empty shell has one too.", "Energies are from the Fermi level, and states are counted down to −12 eV, or −17 for Al 3p, Sb 5s and Sb 5p. A shell may have gaps between its marks, so its centre is a mean and needn't be a level. Weight in a distant band can pull a mark far out, and the centre too.", "Densities of states are of both spins, and are converged to about 5%, except beside narrow peaks and in dips. Those at the Fermi level are averaged over about 0.1 eV, so beside a steep edge they take in its tail.", "The rest of the states lies in shells that aren't named, such as most elements' outer s, or in no orbital, as between the atoms. Most metals' empty p shells aren't projected on, so their neighbours' counts and shares take in part of that weight.", "These states are calculated without spin–orbit coupling, which would split Pt 5d and Sb 5p."], "structure": {"cell": {"a": 3.924, "c": 15.78}, "sites": [["Pt", "1a", 0, 0, 0], ["Pt", "1b", 0, 0, 0.5], ["Pt", "2g", 0, 0, 0.2447], ["Pt", "4i", 0, 0.5, 0.1219], ["Pt", "4i", 0, 0.5, 0.3658], ["Al", "1c", 0.5, 0.5, 0], ["Al", "2h", 0.5, 0.5, 0.24], ["Sb", "1d", 0.5, 0.5, 0.5]], "relaxed_in": "r²SCAN", "starting_structure": "a guess, made by putting other elements into a known structure and scaling its cell"}, "values": {"filled_shells": {"Pt 5d": {"electrons_per_atom": 9.0, "centre_eV": -3.64, "lower_mark_eV": -6.2, "upper_mark_eV": -1.2}, "Al 3p": {"electrons_per_atom": 2.1, "centre_eV": -5.11, "lower_mark_eV": -8.1, "upper_mark_eV": -1.8}, "Sb 5s": {"electrons_per_atom": 1.7, "centre_eV": -10.27, "lower_mark_eV": -12.7, "upper_mark_eV": -1.7}, "Sb 5p": {"electrons_per_atom": 3.0, "centre_eV": -6.03, "lower_mark_eV": -8.3, "upper_mark_eV": -2.3}}, "states_at_the_fermi_level_per_eV_per_atom": 0.44, "mean_states_per_eV_per_atom_in_ranges_from_the_fermi_level": {"−1.5 to 0 eV": 0.69, "−0.3 to 0 eV": 0.55, "0 to 0.3 eV": 0.37, "0 to 1.5 eV": 0.36}, "shares_at_the_fermi_level_percent": {"Pt 5d": 96, "Al 3p": 1, "Sb 5p": 1, "the rest": 2}, "states_at_the_fermi_level_per_eV_per_atom_of_its_element": {"Pt 5d": 0.56, "Al 3p": 0.021, "Sb 5s": 0.001, "Sb 5p": 0.048}}, "ground_state": {"method": "r²SCAN", "program": "our DFT code", "energy_above_hull_meV_per_atom": 23, "magnetic_order": "none"}, "notes_on_the_results": {"notes": ["Within 1.5 eV of the Fermi level the density of states, per eV and atom and averaged over about 0.1 eV, is highest (1.02) at the lower end of that range. Within 1.5 eV of the Fermi level it is lowest (0.22) at +0.55 eV."]}, "run_times": {"this_property": ["Our DFT code, r²SCAN single point with density of states (16 atoms, 243 k-points, 1,445-point k-mesh for the density of states): 42 s on 16 vCPUs (Intel Xeon)."]}}